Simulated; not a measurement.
{"material": "P-3m1 PtS₂(0001) on F-43m BAs(111)B", "family": "junctions of semiconductors and insulators", "design": {"substrate": "BAs", "film": "PtS2", "fit": 1}, "method": "One abrupt interface between two stoichiometric slabs in vacuum, at 0 K, with the film strained to the substrate. Indices are on the axes of each space group's standard setting. Each crystal was relaxed beforehand in r²SCAN+rVV10 in VASP. The learned potential PET-MAD ranked its faces and endings, and with D3 chose the arrangement, and but for magnetic metals and some other magnets set the film's thinning and inner displacements and each slab's far face, which DFT holds as they are. r²SCAN+rVV10 in our DFT code (PAW, 480 eV, dipole correction) relaxed up to 6 Å on each side of the interface, and the same atoms of each slab alone, for up to three pairs of endings. The values are those of the pair with the highest work of separation less the cost of its two cuts, which is the potential's less what the bare slabs gain in DFT. Band edges are those of the unstrained bulk crystals in HSE06, plus any spin–orbit shift from r²SCAN in VASP, lined up by the atoms' potentials in each slab's middle, and followed to the interface along any field there.", "check_against_measurements": {"summary": "The valence offsets were compared with published measurements on 103 pairs, whatever face was measured, and the conduction offsets on 40, many of them derived from measured gaps. They were 0.91 and 0.93 eV off (root mean square). Half of the valence offsets were within 0.38 eV, but 19 missed by over 1 eV, and the worst by 3.9 eV. Sorted afterwards, those with a face that is said to be made neutral by a partly filled plane, or with a warning of a field, did no better than predicting no change, and those with a gap of over 6 eV were about 1.2 eV off. The work and the dipole are unchecked. About a fifth of the library was added after this comparison: most of its magnets, ordered alloys and semimetals, every crystal of over 24 atoms, and those with Pr, Nd or a noble gas.", "properties": {"valence offset": {"bar": "missed, with a mean error in a change of 0.92 eV, against a bar of 0.35 and 1.76 for predicting no change", "least_change_taken_as_resolved": "0.95 eV"}, "conduction offset": {"bar": "missed, with a mean error in a change of 0.70 eV, against a bar of 0.35 and 1.42 for predicting no change", "least_change_taken_as_resolved": "0.95 eV"}}}, "known_limit": "Our DFT code often warns that a k-mesh, which is shifted off Γ, lacks the crystal's symmetry. For 107 bulk crystals with that warning, the HSE06 gaps were within 0.1 eV of VASP's. Its effect on the slabs is untested.", "warnings": ["Nothing tests how far the two crystals would react in time, or whether this interface could be grown. Other faces, endings or oxygen contents can give very different values."], "caution": "Some of these results are doubtful; see the notes after them.", "substrate": {"formula": "BAs", "space_group": "F-43m", "lattice_lengths_A": [4.78, 4.78, 4.78], "face": "(111)B", "cells_in_the_ending": 4, "outer_planes_before_relaxing": "B, As₄ at 2.1 Å, B₄ at 2.8 Å", "on_the_relaxed_bare_face": "each element's outermost atom lies at a depth of 0.0 Å for B and 0.5 Å for As", "hse06_gap_eV": 1.75, "r2scan_rvv10_gap_without_spin_orbit_coupling_eV": 1.34, "spin_orbit_coupling_included": true, "bare_ionisation_energy_eV": 5.32, "bare_electron_affinity_eV": 3.56}, "film": {"formula": "PtS2", "space_group": "P-3m1", "lattice_lengths_A": [3.556, 3.556, 5.094], "face": "(0001)", "cells_in_the_ending": 1, "outer_planes_before_relaxing": "S, Pt at 1.2 Å, S at 2.5 Å", "on_the_relaxed_bare_face": "each element's outermost atom lies at a depth of 0.0 Å for S and 1.3 Å for Pt", "note": "The lattice lengths are the unstrained crystal's, and the bare levels the strained film's.", "hse06_gap_eV": 1.2, "r2scan_rvv10_gap_without_spin_orbit_coupling_eV": 0.73, "spin_orbit_coupling_included": true, "bare_ionisation_energy_eV": 5.87, "bare_electron_affinity_eV": 4.67}, "fit": "4 cells of PtS₂(0001) on 4 of BAs(111)B, with [2-1-10] along [10-1], in 39.6 Å² and 124 atoms; the film is strained by −4.9% and −4.9% in the plane and +7.3% along its normal", "values": {"valence_offset_eV": -0.23, "conduction_offset_eV": -0.78, "work_of_separation_J_per_m2": 0.76, "shortest_distance_across_A": 1.93, "interface_dipole_eV": 0.32, "alignment": "staggered (type II), with the lower conduction edge in PtS₂ and the higher valence edge in BAs"}, "standard_errors": {"valence_offset_eV": 0.05, "conduction_offset_eV": 0.05, "interface_dipole_eV": 0.05}, "definitions": {"valence_offset_eV": "The film's valence edge less the substrate's.", "conduction_offset_eV": "The film's conduction edge less the substrate's.", "work_of_separation_J_per_m2": "The energy to part the interface into two relaxed slabs, with the film still strained.", "shortest_distance_across_A": "The shortest distance between an atom of the substrate and one of the film.", "interface_dipole_eV": "How far joining raises the film's levels against the substrate's, from where a common vacuum level puts them.", "standard_errors": "Rough allowances for tied endings, a field in a slab, charge in r²SCAN's bands or a semimetal's gap on the k-mesh. They aren't statistical, and leave out the method's own error."}, "search": ["the learned potential PET-MAD, with D3's dispersion, relaxed 32 placings of 2 pairs of endings, and has a work of separation of 0.87 J/m² for this one", "BAs(111)B is made neutral by a partly filled outer plane, and ends, before relaxing and in 4 cells of its face, in B, As₄ at 2.1 Å, B₄ at 2.8 Å", "PtS₂ ends, before relaxing and in one cell of its face, in S, Pt at 1.2 Å, S at 2.5 Å"], "other_endings": ["in the same DFT with BAs ending in As₃, B₄ at 0.7 Å, As₄ at 2.8 Å, which ranks 0.33 J/m² behind: valence offset −0.26 eV, conduction offset −0.81 eV, dipole −0.39 eV and work of separation 0.32 J/m², with a bare ionisation energy of 6.00 eV for BAs and S–As nearest across (its joined cell's furthest atom, of B, moved 0.91 Å; less sure, for a field in a slab, next to no gap in the joined cell and states deep in a bare slab's gap)"], "bonding": "shortest distance across 1.93 Å (S–B, the film's atom first); contacts within 1.17 times their covalent radii and 0.7 Å of both atoms' shortest: S–B 7.6 per nm² at 1.93 Å", "structure": {"cell_A": [[6.761, 0.0, 0.0], [-3.38, 5.855, 0.0], [0.0, 0.0, 60.48]], "symbols": "B B B As As As As B B B B As As As As B B B B As As As As B B B B As As As As B B B B As As As As B B B B As As As As B B B B As As As As B B B B As As As As B S Pt S S Pt S S Pt S S Pt S S Pt S S Pt S S Pt S S Pt S S Pt S S Pt S S Pt S S Pt S S Pt S S Pt S S Pt S S Pt S S Pt S S Pt S S Pt S S Pt S", "substrate_atoms": 64, "positions_from_the_learned_potential_A": [[0.07, 3.87, 6.63], [1.69, 1.06, 6.63], [3.32, 3.87, 6.63], [3.5, 1.89, 6.77], [1.69, 5.02, 6.77], [-0.11, 1.89, 6.77], [-1.69, 4.88, 6.83], [1.69, 4.89, 8.92], [3.39, 1.95, 8.92], [-1.69, 4.88, 8.98], [-0.0, 1.95, 8.92], [-1.69, 2.93, 9.62], [-0.0, 0.0, 9.62], [1.69, 2.93, 9.61], [3.39, 0.0, 9.62], [0.0, 0.0, 11.68], [-1.69, 2.93, 11.68], [3.38, -0.0, 11.68], [1.69, 2.93, 11.68], [0.0, 3.9, 12.37], [1.69, 0.98, 12.37], [3.38, 3.9, 12.37], [5.07, 0.98, 12.37], [1.69, 0.98, 14.44], [0.0, 3.9, 14.44], [5.07, 0.98, 14.44], [3.38, 3.9, 14.44], [1.69, 4.88, 15.13], [3.38, 1.95, 15.13], [-1.69, 4.88, 15.13], [0.0, 1.95, 15.13], [3.38, 1.95, 17.2], [1.69, 4.88, 17.2], [0.0, 1.95, 17.2], [-1.69, 4.88, 17.2], [0.0, 0.0, 17.89], [-1.69, 2.93, 17.89], [3.38, -0.0, 17.89], [1.69, 2.93, 17.89], [-1.69, 2.93, 19.96], [-0.0, 0.0, 19.96], [1.69, 2.93, 19.96], [3.38, -0.0, 19.96], [1.69, 0.98, 20.65], [0.0, 3.9, 20.65], [5.07, 0.98, 20.65], [3.38, 3.9, 20.65], [-0.01, 3.89, 22.72], [1.68, 0.97, 22.72], [3.38, 3.9, 22.72], [5.07, 0.97, 22.72], [3.38, 1.94, 23.4], [1.68, 4.87, 23.41], [-0.01, 1.94, 23.41], [-1.69, 4.87, 23.42], [1.68, 4.88, 25.48], [3.39, 1.93, 25.47], [-1.7, 4.87, 25.49], [-0.03, 1.93, 25.47], [5.06, 2.92, 26.17], [3.37, 5.84, 26.17], [1.68, 2.91, 26.09], [-0.01, 5.84, 26.18], [1.69, 2.89, 28.13], [1.68, 2.83, 53.85], [1.68, 4.78, 52.51], [3.38, 3.8, 51.19], [1.69, 2.84, 48.4], [1.69, 4.79, 47.07], [3.38, 3.81, 45.74], [1.69, 2.84, 42.93], [1.69, 4.79, 41.6], [3.38, 3.81, 40.27], [1.69, 2.84, 37.47], [1.69, 4.79, 36.14], [3.38, 3.81, 34.81], [1.69, 2.87, 31.75], [1.69, 4.83, 30.43], [3.22, 3.76, 28.92], [5.07, 2.83, 53.85], [-1.7, 4.78, 52.51], [-0.0, 3.8, 51.19], [5.07, 2.84, 48.4], [-1.69, 4.79, 47.07], [0.0, 3.81, 45.74], [5.07, 2.84, 42.93], [-1.69, 4.79, 41.6], [0.0, 3.81, 40.27], [5.07, 2.84, 37.47], [-1.69, 4.79, 36.14], [0.0, 3.81, 34.81], [5.07, 2.62, 31.91], [-1.69, 4.8, 32.26], [0.16, 3.76, 28.93], [-0.01, 5.75, 53.85], [3.37, 1.85, 52.51], [5.07, 0.88, 51.19], [0.0, 5.76, 48.4], [3.38, 1.86, 47.07], [5.07, 0.88, 45.74], [0.0, 5.76, 42.93], [3.38, 1.86, 41.6], [5.07, 0.88, 40.27], [0.0, 5.76, 37.47], [3.38, 1.86, 36.14], [5.07, 0.88, 34.81], [3.57, 0.06, 31.9], [3.38, 1.89, 30.42], [5.07, 0.92, 29.09], [3.37, 5.75, 53.85], [-0.01, 1.85, 52.51], [1.69, 0.88, 51.19], [3.38, 5.76, 48.4], [0.0, 1.86, 47.07], [1.69, 0.88, 45.74], [3.38, 5.76, 42.93], [0.0, 1.86, 41.6], [1.69, 0.88, 40.27], [3.38, 5.76, 37.47], [0.0, 1.86, 36.14], [1.69, 0.88, 34.81], [6.57, 0.06, 31.9], [-0.0, 1.89, 30.42], [1.69, 1.11, 28.91]], "relaxed_positions_A": [[0.07, 3.87, 6.63], [1.69, 1.06, 6.63], [3.32, 3.87, 6.63], [3.5, 1.89, 6.77], [1.69, 5.02, 6.77], [-0.11, 1.89, 6.77], [-1.69, 4.88, 6.83], [1.69, 4.89, 8.92], [3.39, 1.95, 8.92], [-1.69, 4.88, 8.98], [-0.0, 1.95, 8.92], [-1.69, 2.93, 9.62], [-0.0, 0.0, 9.62], [1.69, 2.93, 9.61], [3.39, 0.0, 9.62], [0.0, 0.0, 11.68], [-1.69, 2.93, 11.68], [3.38, 0.0, 11.68], [1.69, 2.93, 11.68], [0.0, 3.9, 12.37], [1.69, 0.98, 12.37], [3.38, 3.9, 12.37], [5.07, 0.98, 12.37], [1.69, 0.98, 14.44], [0.0, 3.9, 14.44], [5.07, 0.98, 14.44], [3.38, 3.9, 14.44], [1.69, 4.88, 15.13], [3.38, 1.95, 15.13], [-1.69, 4.88, 15.13], [0.0, 1.95, 15.13], [3.38, 1.95, 17.2], [1.69, 4.88, 17.2], [0.0, 1.95, 17.2], [-1.69, 4.88, 17.2], [0.0, 0.0, 17.89], [-1.69, 2.93, 17.89], [3.38, 0.0, 17.89], [1.69, 2.93, 17.89], [-1.69, 2.93, 19.96], [0.0, 0.0, 19.96], [1.69, 2.93, 19.96], [3.38, 0.0, 19.96], [1.69, 0.98, 20.65], [0.0, 3.9, 20.65], [5.07, 0.98, 20.65], [3.38, 3.9, 20.65], [-0.0, 3.9, 22.73], [1.69, 0.97, 22.73], [3.38, 3.9, 22.73], [5.07, 0.97, 22.71], [3.39, 1.94, 23.4], [1.69, 4.89, 23.4], [-0.01, 1.94, 23.4], [-1.69, 4.88, 23.42], [1.69, 4.9, 25.48], [3.4, 1.93, 25.48], [-1.69, 4.87, 25.53], [-0.03, 1.93, 25.48], [5.07, 2.92, 26.18], [3.38, 5.85, 26.18], [1.69, 2.92, 26.04], [-0.01, 5.85, 26.18], [1.69, 2.9, 28.07], [1.67, 2.85, 54.0], [1.67, 4.8, 52.66], [3.36, 3.83, 51.34], [1.68, 2.86, 48.55], [1.68, 4.81, 47.22], [3.37, 3.84, 45.89], [1.68, 2.86, 43.08], [1.68, 4.81, 41.75], [3.37, 3.84, 40.42], [1.68, 2.86, 37.62], [1.68, 4.81, 36.29], [3.37, 3.84, 34.96], [1.69, 2.89, 31.64], [1.69, 4.86, 30.32], [3.22, 3.78, 28.83], [5.05, 2.85, 54.0], [-1.71, 4.8, 52.66], [-0.02, 3.83, 51.34], [5.06, 2.86, 48.55], [-1.7, 4.81, 47.22], [-0.01, 3.84, 45.89], [5.06, 2.86, 43.08], [-1.7, 4.81, 41.75], [-0.01, 3.84, 40.42], [5.06, 2.86, 37.62], [-1.7, 4.81, 36.29], [-0.01, 3.84, 34.96], [5.07, 2.63, 31.82], [-1.68, 4.82, 32.16], [0.15, 3.78, 28.83], [-0.02, 5.78, 54.0], [3.36, 1.88, 52.66], [5.05, 0.9, 51.34], [-0.01, 5.79, 48.55], [3.37, 1.89, 47.22], [5.06, 0.91, 45.89], [-0.01, 5.79, 43.08], [3.37, 1.89, 41.75], [5.06, 0.91, 40.42], [-0.01, 5.79, 37.62], [3.37, 1.89, 36.29], [5.06, 0.91, 34.96], [3.58, 0.08, 31.81], [3.39, 1.9, 30.31], [5.07, 0.93, 28.96], [3.36, 5.78, 54.0], [-0.02, 1.88, 52.66], [1.67, 0.9, 51.34], [3.37, 5.79, 48.55], [-0.01, 1.89, 47.22], [1.68, 0.91, 45.89], [3.37, 5.79, 43.08], [-0.01, 1.89, 41.75], [1.68, 0.91, 40.42], [3.37, 5.79, 37.62], [-0.01, 1.89, 36.29], [1.68, 0.91, 34.96], [6.58, 0.07, 31.8], [-0.01, 1.9, 30.31], [1.69, 1.12, 28.82]], "largest_force_eV_per_A": 0.034}, "notes_on_the_results": {"warnings": ["The slab of BAs carries a field, by which its levels are put 0.34 eV higher at the interface than in its middle. The values are less sure for that.", "Alone, the slab of BAs has states deep in its gap, as a face that isn't fully reconstructed does. Its bare levels, the dipole and the work may therefore be far from a real surface's, and so may the line-up where the crystals hardly bond.", "The joined cell has next to no gap in r²SCAN, so the offsets depend on how the states there are filled.", "The joined cell has rearranged, moving an atom of Pt in PtS₂ by 1.3 Å, and another search could end elsewhere.", "Alone, the slab of BAs has rearranged, moving an atom of B by 2.3 Å. Its bare levels are that slab's, and the work is measured against it."]}, "run_times": ["structure search with the learned potential PET-MAD and D3 (124 atoms): 343 s on 16 vCPUs (AMD EPYC).", "r²SCAN+rVV10 potentials and edges of a bulk crystal in our DFT code, 2 runs (2 to 3 atoms): 4 s each on 16 vCPUs (AMD EPYC).", "HSE06 band edges of a bulk crystal in our DFT code, 2 runs (2 to 3 atoms): 6 to 8 s each on 16 vCPUs (Intel Xeon).", "r²SCAN+rVV10 relaxation of a slab in our DFT code, 5 runs (60 to 124 atoms): 68 to 958 s each on 16 vCPUs (AMD EPYC).", "r²SCAN+rVV10 single point of a slab in our DFT code, 5 runs (60 to 124 atoms): 35 to 292 s each on 16 vCPUs (AMD EPYC, Intel Xeon)."]}